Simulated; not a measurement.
{"formula": "SrPt8P2", "space_group": "C2/m", "property": "orbital make-up of the electronic states", "method": {"name": "r²SCAN, with Löwdin's projections of the states", "program": "our DFT code", "known_error": "In our tests on 61 crystals, our DFT code and VASP agreed within 0.05 eV on a centre and 1 point on a share nine times in ten, but another choice of orbitals often changes a share by 10 to 60% of itself, and typically moves a centre by 0.1 eV, or by 0.3 for an early metal's d and 0.7 for a metal's p."}, "notes": ["Our DFT code projects the states on free atoms' orbitals, made orthogonal by Löwdin's method, and our own script averages over energy, so counts and shares are approximate.", "A shell's centre is the mean energy of the middle 80% of its filled states, over all its element's atoms, and its marks are the means around their 10% and 90% points. Its count includes its share of the bonds, so a formally empty shell has one too.", "Energies are from the Fermi level, and states are counted down to −12 eV, or −17 for P 3p. A shell may have gaps between its marks, so its centre is a mean and needn't be a level. Weight in a distant band can pull a mark far out, and the centre too.", "Densities of states are of both spins, and are converged to about 5%, except beside narrow peaks and in dips. Those at the Fermi level are averaged over about 0.1 eV, so beside a steep edge they take in its tail.", "The rest of the states lies in shells that aren't named, such as most elements' outer s, or in no orbital, as between the atoms. Most metals' empty p shells aren't projected on, so their neighbours' counts and shares take in part of that weight.", "The empty d shell of Sr is projected on for the shares, and not for the counts.", "The d shell of Sr is wide enough to take in part of the neighbours' states, so its weight at the Fermi level can be too high.", "These states are calculated without spin–orbit coupling, which would split Pt 5d."], "values": {"filled_shells": {"Pt 5d": {"electrons_per_atom": 9.0, "centre_eV": -3.47, "lower_mark_eV": -6.0, "upper_mark_eV": -1.2}, "P 3p": {"electrons_per_atom": 3.4, "centre_eV": -6.07, "lower_mark_eV": -8.0, "upper_mark_eV": -1.7}}, "states_at_the_fermi_level_per_eV_per_atom": 0.43, "mean_states_per_eV_per_atom_in_ranges_from_the_fermi_level": {"−1.5 to 0 eV": 0.73, "−0.3 to 0 eV": 0.5, "0 to 0.3 eV": 0.34, "0 to 1.5 eV": 0.38}, "shares_at_the_fermi_level_percent": {"Pt 5d": 71, "P 3p": 10, "Sr 4d": 3, "the rest": 16}, "states_at_the_fermi_level_per_eV_per_atom_of_its_element": {"Sr 4d": 0.15, "Pt 5d": 0.42, "P 3p": 0.23}}, "structure": {"cell": {"a": 11.962, "b": 4.071, "c": 9.328, "beta": 127.29}, "sites": [["Sr", "2a", 0, 0, 0], ["Pt", "4i", 0.0279, 0, 0.3735], ["Pt", "4i", 0.2636, 0, 0.9098], ["Pt", "4i", 0.3226, 0, 0.6526], ["Pt", "4i", 0.3332, 0, 0.3478], ["P", "4i", 0.44, 0, 0.2091]], "relaxed_in": "r²SCAN", "starting_structure": "a guess, made by putting other elements into another crystal's structure, and relaxing or resizing it with learned potentials"}, "ground_state": {"method": "r²SCAN", "program": "our DFT code", "energy_above_hull_meV_per_atom": 0, "magnetic_order": "none"}, "notes_on_the_results": {"notes": ["Within 1.5 eV of the Fermi level the density of states, per eV and atom and averaged over about 0.1 eV, is highest (1.37) at −1.45 eV. Within 1.5 eV of the Fermi level it is lowest (0.32) at +0.20 eV."]}, "run_times": {"this_property": ["Our DFT code, r²SCAN single point with density of states, 2 runs (11 atoms, 10×10×10 k-mesh, 18×18×18 k-mesh for the density of states): 1.8 to 2.2 min each on 16 vCPUs (AMD EPYC).", "Of these, the runs added for the analysis of the shells (methods run: r²SCAN) used 28 vCPU-minutes.", "Of these, the runs added for the analysis of the Fermi level (methods run: r²SCAN) used 36 vCPU-minutes.", "A calculation may also rest on runs that weren't added for it."]}}